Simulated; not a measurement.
{"property": "wetting of a surface by a metal: the energies of its first pseudomorphic layers", "metal": "V", "substrate": "Zn(0001)", "series": ["Whole layers on Zn(0001), by the metal", "Whole layers of V, by the substrate"], "slab": "The slab was cut from the bulk crystal, and its lowest 2 atoms are held. Its cell has 8 atoms.", "method": "Plane-wave PAW DFT, with a dipole correction, a 18×18 k-mesh and 0.15 eV of Gaussian smearing, from which the energies are extrapolated to none. r²SCAN+rVV10 (cutoff 450 eV) chose the structures. PBEsol (420 eV), rev-vdW-DF2 (420 eV) and RPBE (420 eV) relaxed those again wherever they give a value, with no wider search. Each of these has its own lattice constant, with r²SCAN+rVV10's c/a. In the DFT code each final energy had a search for lower electronic states with collinear spins, which doesn't try every magnetic order. There is no spin–orbit, zero-point or thermal term, and no vibrations were calculated. The free atom is in each method's lowest state, which needn't be the real atom's.", "search": "Each layer has one atom in the face's smallest cell. It was relaxed from each deep hollow of the best stack so far. Each method then relaxed the best again from a shifted start with no symmetry, while the other places may be saddles. The buried layer began as the first, with its atom and the substrate's top one swapped. The face's smallest cell allows nothing with a longer period, such as a slightly denser or looser layer, a dislocation, a ripple, or an alloy or antiferromagnetic order within a layer, any of which could lie lower. The clean face is unreconstructed too, which favours wetting where the real one reconstructs.", "definitions": "A layer's energy is the best stack's with it less the best without it, for each atom, over the unstrained bulk metal. If the first is negative, a whole layer is lower than large islands on this bare surface, so the metal wets it in equilibrium. If it's positive, this pseudomorphic layer alone doesn't wet.", "known_errors": "This method missed our own mark against measurements. In r²SCAN+rVV10 the first layer's sign gave the observed growth in 29 of 35 pairs, and wrongly said 'wets' in 1 and 'does not wet' in 5, while guessing that metals alone are wetted gets 29. Most of the latter misses are cobalt's. Real growth needn't be in equilibrium, and no nitride or carbide was among those pairs. On twelve of their own faces, metals' layers, which should be zero, were within 0.04 eV of it (about 1% of their cohesive energies). The smallest cell can hold a layer that isn't stable. Growing a stack layer by layer can miss a lower one. ", "doubts": ["Some of these results are doubtful; see the notes after them."], "layers'_energies_over_the_bulk_metal_eV": {"layer 1": {"r²SCAN+rVV10": 1.15, "PBEsol": 1.14, "rev-vdW-DF2": 1.17, "RPBE": 1.15}, "layer 2": {"r²SCAN+rVV10": 0.02, "PBEsol": -0.02, "rev-vdW-DF2": -0.05, "RPBE": -0.08}, "layer 3": {"r²SCAN+rVV10": 0.12, "PBEsol": 0.13, "rev-vdW-DF2": 0.12, "RPBE": 0.11}}, "agreement_on_the_sign": {"layer 1": "all 4 methods agree", "layer 2": "too close to tell, as a value is within 0.04 eV of zero", "layer 3": "all 4 methods agree"}, "first_layer's_change_of_the_surface_energy_J_per_m2": {"r²SCAN+rVV10": 3.16, "PBEsol": 3.13, "rev-vdW-DF2": 3.13, "RPBE": 2.97}, "first_layer's_binding_against_free_atoms_eV": {"r²SCAN+rVV10": 3.76, "PBEsol": 4.83, "rev-vdW-DF2": 4.4, "RPBE": 3.68}, "first_layer_buried_under_the_substrate's_top_layer_over_lying_on_it_eV": {"r²SCAN+rVV10": -0.61, "PBEsol": -0.6, "rev-vdW-DF2": -0.6, "RPBE": -0.59}, "free_atom's_unpaired_electrons": {"r²SCAN+rVV10": 5.0, "PBEsol": 5.0, "rev-vdW-DF2": 5.0, "RPBE": 5.0}, "bulk_metal_cohesive_energy_eV": {"r²SCAN+rVV10": 4.91, "PBEsol": 5.97, "rev-vdW-DF2": 5.56, "RPBE": 4.83}, "in_r²SCAN+rVV10": {"surface_cell_ang": [[2.594, 0.0], [1.297, 2.247]], "bulk_metal": "bcc, with a = 2.975 Å", "principal_strains_of_the_layers_percent": {"against its own bcc (110)": [6.8, -12.8], "against fcc (111) at the same volume per atom": [-2.1, -2.1]}, "clean_slab": {"work_function_eV": 4.31}, "with 1 layer": {"neighbours_beneath_from_the_first_layer_up": ["3 Zn at 2.69 Å, and straight above Zn at a depth of 4.53 Å"], "top_layer's_other_places_over_this_one_eV": {"3 Zn at 2.70 Å": 0.05}, "bader_charges_from_the_first_layer_up_e": [0.17], "Hirshfeld_moments_from_the_first_layer_up_muB": [1.17], "top_layer's_d_band_centre_within_-10_to_8_eV_of_the_Fermi_level_eV": 0.51, "work_function_eV": 4.87, "atoms_ang": ["Zn 0.000 0.000 2.000", "Zn 2.594 1.498 4.440", "Zn 0.000 -0.001 6.832", "Zn 2.594 1.496 9.276", "Zn 0.000 -0.002 11.783", "Zn 2.594 1.495 14.251", "Zn 0.000 -0.004 16.632", "Zn 2.594 1.494 18.930", "V 3.892 2.242 21.167"]}, "with 2 layers": {"neighbours_beneath_from_the_first_layer_up": ["1 Zn at 2.70 Å and 2 Zn at 2.71 Å, and straight above Zn at a depth of 4.55 Å", "2 V at 2.49 Å"], "top_layer's_other_places_over_this_one_eV": {"1 V at 2.47 Å and 2 V at 2.85 Å": 0.12}, "bader_charges_from_the_first_layer_up_e": [0.23, -0.03], "Hirshfeld_moments_from_the_first_layer_up_muB": [0.0, 0.0], "top_layer's_d_band_centre_within_-10_to_8_eV_of_the_Fermi_level_eV": 0.74, "work_function_eV": 5.28, "atoms_ang": ["Zn 0.000 0.000 2.000", "Zn 2.594 1.498 4.440", "Zn 0.000 0.001 6.831", "Zn 2.594 1.500 9.270", "Zn 0.000 0.003 11.769", "Zn 2.594 1.500 14.230", "Zn 0.000 0.004 16.610", "Zn 2.594 1.500 18.909", "V 3.892 2.263 21.163", "V 6.486 4.511 23.290"]}, "with 3 layers": {"neighbours_beneath_from_the_first_layer_up": ["1 Zn at 2.70 Å and 2 Zn at 2.71 Å, and straight above Zn at a depth of 4.55 Å", "2 V at 2.55 Å", "2 V at 2.50 Å, and straight above V at a depth of 4.33 Å"], "bader_charges_from_the_first_layer_up_e": [0.15, 0.11, -0.07], "Hirshfeld_moments_from_the_first_layer_up_muB": [0.12, -0.09, 0.73], "top_layer's_d_band_centre_within_-10_to_8_eV_of_the_Fermi_level_eV": 0.71, "work_function_eV": 5.03, "atoms_ang": ["Zn 0.000 0.000 2.000", "Zn 2.594 1.498 4.440", "Zn 0.000 -0.001 6.831", "Zn 2.594 1.497 9.273", "Zn 0.000 -0.001 11.774", "Zn 2.594 1.497 14.234", "Zn 0.000 0.002 16.606", "Zn 2.594 1.512 18.897", "V 3.892 2.273 21.155", "V 6.486 4.546 23.350", "V 7.783 4.548 25.490"]}, "with the buried layer": {"top_atoms_ang": ["Zn 2.594 1.494 14.204", "Zn 0.000 -0.005 16.504", "V 2.594 1.493 18.748", "Zn 3.892 2.242 21.072"]}}, "notes_on_the_results": {"doubts": ["The program questioned the state or energy of the free atom in PBEsol (fractionally_occupied_shell) and the free atom in rev-vdW-DF2 (fractionally_occupied_shell)."]}, "run_times": ["r²SCAN+rVV10 relaxation of a bulk metal in the DFT code, 2 runs (1 to 2 atoms): 10 s each on 8 vCPUs (AMD EPYC).", "r²SCAN+rVV10 relaxation of a clean slab (8 atoms): 36 s on 16 vCPUs (AMD EPYC).", "r²SCAN+rVV10 relaxation of whole layers, with the search for lower states, in the DFT code, 7 runs (9 to 11 atoms): 149 to 661 s each on 8 vCPUs (AMD EPYC).", "r²SCAN+rVV10 relaxation of whole layers from a shifted start, with no symmetry, in the DFT code, 4 runs (9 to 11 atoms): 92 to 269 s each on 8 vCPUs (AMD EPYC).", "PBEsol relaxation of a bulk metal in the DFT code, 2 runs (1 to 2 atoms): 8 to 11 s each on 8 vCPUs (AMD EPYC).", "PBEsol relaxation of a clean slab (8 atoms): 5 s on 16 vCPUs (AMD EPYC).", "PBEsol relaxation of whole layers, with the search for lower states, in the DFT code, 4 runs (9 to 11 atoms): 93 to 165 s each on 8 vCPUs (AMD EPYC).", "PBEsol relaxation of whole layers from a shifted start, with no symmetry, in the DFT code, 4 runs (9 to 11 atoms): 57 to 238 s each on 8 vCPUs (AMD EPYC, Intel Xeon).", "rev-vdW-DF2 relaxation of a bulk metal in the DFT code, 2 runs (1 to 2 atoms): 11 to 12 s each on 8 vCPUs (AMD EPYC).", "rev-vdW-DF2 relaxation of a clean slab (8 atoms): 7 s on 16 vCPUs (AMD EPYC).", "rev-vdW-DF2 relaxation of whole layers, with the search for lower states, in the DFT code, 4 runs (9 to 11 atoms): 174 to 560 s each on 8 vCPUs (AMD EPYC).", "rev-vdW-DF2 relaxation of whole layers from a shifted start, with no symmetry, in the DFT code, 4 runs (9 to 11 atoms): 99 to 109 s each on 8 vCPUs (AMD EPYC).", "RPBE relaxation of a bulk metal in the DFT code, 2 runs (1 to 2 atoms): 8 to 10 s each on 8 vCPUs (AMD EPYC).", "RPBE relaxation of a clean slab (8 atoms): 8 s on 16 vCPUs (AMD EPYC).", "RPBE relaxation of whole layers, with the search for lower states, in the DFT code, 4 runs (9 to 11 atoms): 129 to 772 s each on 8 vCPUs (AMD EPYC).", "RPBE relaxation of whole layers from a shifted start, with no symmetry, in the DFT code, 4 runs (9 to 11 atoms): 87 to 118 s each on 8 vCPUs (AMD EPYC).", "r²SCAN+rVV10 single point of a clean slab, with the search for lower states, in the DFT code (8 atoms): 42 s on 16 vCPUs (AMD EPYC).", "r²SCAN+rVV10 states of a free atom in the DFT code (1 atoms): 68 s on 8 vCPUs (AMD EPYC).", "PBEsol single point of a clean slab, with the search for lower states, in the DFT code (8 atoms): 35 s on 16 vCPUs (AMD EPYC).", "PBEsol states of a free atom in the DFT code (1 atoms): 22 s on 8 vCPUs (AMD EPYC).", "rev-vdW-DF2 single point of a clean slab, with the search for lower states, in the DFT code (8 atoms): 24 s on 16 vCPUs (AMD EPYC).", "rev-vdW-DF2 states of a free atom in the DFT code (1 atoms): 48 s on 8 vCPUs (AMD EPYC).", "RPBE single point of a clean slab, with the search for lower states, in the DFT code (8 atoms): 24 s on 16 vCPUs (AMD EPYC).", "RPBE states of a free atom in the DFT code (1 atoms): 31 s on 8 vCPUs (AMD EPYC)."]}